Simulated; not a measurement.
{"formula": "Y4Ru3Au", "space_group": "P4/mmm", "property": "plasma frequency and Fermi velocity", "method": {"name": "r²SCAN", "program": "The DFT code and BoltzTraP2 26.3.1", "known_error": "In our tests on 28 metals, its plasma frequencies missed the measured ones by 13% in the median and were mostly too high, most of all in the magnets Fe and FeSn, at 1.7 and 2.6 times the measured."}, "notes": ["BoltzTraP2 interpolated the bands from 2000 irreducible k-points. The sums over the Fermi surface are at 300 K, without spin–orbit coupling. The plasma frequency is Drude's, unscreened. All electrons are taken to have one mean free path λ, which isn't calculated. Correlations that make electrons heavier are left out."], "values": {"plasma_frequency_eV": 4.62, "rms_fermi_velocity_1e5_m_per_s": 6.16, "resistivity_times_mean_free_path_1e-16_ohm_m2": 15.1, "lowest_plasma_frequency_eV": 4.35, "highest_plasma_frequency_eV": 5.11, "resistivity_times_mean_free_path_along_best_axis_1e-16_ohm_m2": 13.2, "resistivity_times_mean_free_path_along_worst_axis_1e-16_ohm_m2": 16.2}, "structure": {"cell": {"a": 3.438, "c": 13.788}, "sites": [["Y", "2g", 0, 0, 0.1209], ["Y", "2g", 0, 0, 0.3621], ["Ru", "1c", 0.5, 0.5, 0], ["Ru", "2h", 0.5, 0.5, 0.248], ["Au", "1d", 0.5, 0.5, 0.5]], "relaxed_in": "r²SCAN", "starting_structure": "a guess, made by putting other elements into another crystal's structure, and relaxing or resizing it with learned potentials"}, "ground_state": {"method": "r²SCAN", "program": "dft", "energy_above_hull_meV_per_atom": 5, "magnetic_order": "none"}, "notes_on_the_results": {"notes": ["The plasma frequency is 4.35 eV in the ab plane and 5.11 along c, with a root mean square of 4.62. On their own k-mesh, these sums have 0.44 states per eV and atom at the Fermi level.", "The resistivity times λ is 16.2 × 10⁻¹⁶ Ω m² in the ab plane and 13.2 along c, with a harmonic mean of 15.1."]}, "run_times": {"this_property": ["r²SCAN single point with band energies, 2 runs (8 atoms, 256 k-points): 14 s (bands at 63 k-points) and 18 s (bands at 144 k-points) on 4 vCPUs (AMD EPYC).", "r²SCAN single point with band energies, 8 runs (8 atoms, 256 k-points): from 10 s (bands at 320 k-points) to 20 s (bands at 1,000 k-points) on 16 vCPUs (AMD EPYC), summing to 1.9 min.", "BoltzTraP2, band interpolation and Boltzmann transport, 5 runs (8 atoms): from 9 s (6 bands, 63 irreducible k-points) to 41 s (7 bands, 2,000 irreducible k-points) on 4 vCPUs (AMD EPYC), summing to 84 s.", "Together these used 38 vCPU-minutes."]}}